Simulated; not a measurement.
{"material": "P2₁/m HfSe₃(001) on P4/nmm CaHCl(001)", "family": "junctions of semiconductors and insulators", "design": {"substrate": "CaHCl", "film": "HfSe3", "fit": 1}, "method": "One abrupt interface between two stoichiometric slabs in vacuum, at 0 K, with the film strained to the substrate. Indices are on the axes of each space group's standard setting. Each crystal was relaxed beforehand in r²SCAN+rVV10 in VASP. The learned potential PET-MAD ranked its faces and endings, and with D3 chose the arrangement, and but for magnetic metals and some other magnets set the film's thinning and inner displacements and each slab's far face, which DFT holds as they are. r²SCAN+rVV10 in our DFT code (PAW, 480 eV, dipole correction) relaxed up to 6 Å on each side of the interface, and the same atoms of each slab alone, for up to three pairs of endings. The values are those of the pair with the highest work of separation less the cost of its two cuts, which is the potential's less what the bare slabs gain in DFT. Band edges are those of the unstrained bulk crystals in HSE06, plus any spin–orbit shift from r²SCAN in VASP, lined up by the atoms' potentials in each slab's middle, and followed to the interface along any field there.", "check_against_measurements": {"summary": "The valence offsets were compared with published measurements on 103 pairs, whatever face was measured, and the conduction offsets on 40, many of them derived from measured gaps. They were 0.91 and 0.93 eV off (root mean square). Half of the valence offsets were within 0.38 eV, but 19 missed by over 1 eV, and the worst by 3.9 eV. Sorted afterwards, those with a face that is said to be made neutral by a partly filled plane, or with a warning of a field, did no better than predicting no change, and those with a gap of over 6 eV were about 1.2 eV off. The work and the dipole are unchecked. About a fifth of the library was added after this comparison: most of its magnets, ordered alloys and semimetals, every crystal of over 24 atoms, and those with Pr, Nd or a noble gas.", "properties": {"valence offset": {"bar": "missed, with a mean error in a change of 0.92 eV, against a bar of 0.35 and 1.76 for predicting no change", "least_change_taken_as_resolved": "0.95 eV"}, "conduction offset": {"bar": "missed, with a mean error in a change of 0.70 eV, against a bar of 0.35 and 1.42 for predicting no change", "least_change_taken_as_resolved": "0.95 eV"}}}, "warnings": ["Nothing tests how far the two crystals would react in time, or whether this interface could be grown. Other faces, endings or oxygen contents can give very different values."], "substrate": {"formula": "CaHCl", "space_group": "P4/nmm", "lattice_lengths_A": [3.808, 3.808, 6.808], "face": "(001)", "cells_in_the_ending": 1, "outer_planes_before_relaxing": "Cl, Ca at 1.1 Å, H₂ at 2.4 Å", "on_the_relaxed_bare_face": "each element's outermost atom lies at a depth of 0.0 Å for Cl, 1.1 Å for Ca and 2.5 Å for H", "hse06_gap_eV": 4.92, "r2scan_rvv10_gap_without_spin_orbit_coupling_eV": 4.17, "spin_orbit_coupling_included": false, "bare_ionisation_energy_eV": 7.13, "bare_electron_affinity_eV": 2.21}, "film": {"formula": "HfSe3", "space_group": "P2_1/m", "lattice_lengths_A": [5.377, 3.723, 9.495], "face": "(001)", "cells_in_the_ending": 1, "outer_planes_before_relaxing": "Se₂, Hf at 1.6 Å, Se at 2.6 Å", "on_the_relaxed_bare_face": "each element's outermost atom lies at a depth of 0.0 Å for Se and 1.7 Å for Hf", "note": "The lattice lengths are the unstrained crystal's, and the bare levels the strained film's.", "hse06_gap_eV": 0.83, "r2scan_rvv10_gap_without_spin_orbit_coupling_eV": 0.45, "spin_orbit_coupling_included": true, "bare_ionisation_energy_eV": 5.53, "bare_electron_affinity_eV": 4.7}, "fit": "3 cells of HfSe₃(001) on 4 of CaHCl(001), with [100] along [110], in 58.0 Å² and 144 atoms; the film is strained by +0.2% and −3.6% in the plane and +1.8% along its normal", "values": {"valence_offset_eV": 1.51, "conduction_offset_eV": -2.59, "work_of_separation_J_per_m2": 0.22, "shortest_distance_across_A": 3.47, "interface_dipole_eV": -0.09, "alignment": "straddling (type I), with the lower conduction edge in HfSe₃ and the higher valence edge in HfSe₃"}, "standard_errors": {}, "definitions": {"valence_offset_eV": "The film's valence edge less the substrate's.", "conduction_offset_eV": "The film's conduction edge less the substrate's.", "work_of_separation_J_per_m2": "The energy to part the interface into two relaxed slabs, with the film still strained.", "shortest_distance_across_A": "The shortest distance between an atom of the substrate and one of the film.", "interface_dipole_eV": "How far joining raises the film's levels against the substrate's, from where a common vacuum level puts them."}, "search": ["the learned potential PET-MAD, with D3's dispersion, relaxed 32 placings, and has a work of separation of 0.27 J/m² for this one", "CaHCl ends, before relaxing and in one cell of its face, in Cl, Ca at 1.1 Å, H₂ at 2.4 Å", "HfSe₃ ends, before relaxing and in one cell of its face, in Se₂, Hf at 1.6 Å, Se at 2.6 Å"], "other_endings": [], "bonding": "shortest distance across 3.47 Å (Se–Cl, the film's atom first); contacts within 1.17 times their covalent radii and 0.7 Å of both atoms' shortest: none", "structure": {"cell_A": [[3.808, 3.808, 0.0], [-7.615, 7.615, 0.0], [0.0, 0.0, 60.48]], "symbols": "Cl Ca H H Ca Cl Cl Ca H H Ca Cl Cl Ca H H Ca Cl Cl Ca H H Ca Cl Cl Ca H H Ca Cl Cl Ca H H Ca Cl Cl Ca H H Ca Cl Cl Ca H H Ca Cl Cl Ca H H Ca Cl Cl Ca H H Ca Cl Cl Ca H H Ca Cl Cl Ca H H Ca Cl Se Se Hf Se Se Hf Se Se Se Se Hf Se Se Hf Se Se Se Se Hf Se Se Hf Se Se Se Se Hf Se Se Hf Se Se Se Se Hf Se Se Hf Se Se Se Se Hf Se Se Hf Se Se Se Se Hf Se Se Hf Se Se Se Se Hf Se Se Hf Se Se Se Se Hf Se Se Hf Se Se", "substrate_atoms": 72, "positions_from_the_learned_potential_A": [[-1.9, 3.81, 6.67], [-3.81, 5.71, 7.82], [-3.81, 3.81, 9.13], [-1.91, 5.71, 9.13], [-1.91, 3.81, 10.44], [-3.81, 5.71, 11.5], [-1.9, 3.81, 13.54], [-3.81, 5.71, 14.6], [-3.81, 3.81, 15.93], [-1.9, 5.71, 15.93], [-1.9, 3.81, 17.25], [-3.81, 5.71, 18.31], [-1.9, 3.81, 20.35], [-3.81, 5.71, 21.43], [0.0, 7.61, 22.73], [-1.91, 5.72, 22.73], [-1.9, 3.81, 24.06], [-3.81, 5.7, 25.11], [-1.9, 7.62, 6.67], [-3.81, 9.52, 7.82], [-3.81, 7.62, 9.13], [-5.71, 5.71, 9.13], [-1.91, 7.62, 10.44], [-3.81, 9.52, 11.5], [-1.9, 7.62, 13.54], [-3.81, 9.52, 14.6], [-3.81, 7.62, 15.93], [-5.71, 5.71, 15.93], [-1.9, 7.62, 17.25], [-3.81, 9.52, 18.31], [-1.9, 7.62, 20.35], [-3.81, 9.52, 21.44], [-3.8, 7.61, 22.73], [-1.91, 9.52, 22.73], [-1.9, 7.61, 24.06], [-3.81, 9.53, 25.11], [-5.71, 7.62, 6.67], [0.0, 1.91, 7.82], [-0.0, 0.0, 9.13], [1.9, 1.91, 9.13], [-5.71, 7.62, 10.44], [0.0, 1.9, 11.5], [-5.71, 7.62, 13.54], [0.0, 1.9, 14.6], [0.0, 0.0, 15.93], [-5.71, 9.52, 15.93], [-5.71, 7.62, 17.25], [0.0, 1.9, 18.31], [-5.71, 7.62, 20.35], [-0.0, 1.9, 21.44], [-3.8, 11.42, 22.73], [1.9, 1.9, 22.73], [-5.71, 7.61, 24.06], [-0.01, 1.89, 25.09], [1.91, 3.81, 6.67], [0.0, 5.71, 7.82], [-0.0, 3.81, 9.13], [-1.91, 1.91, 9.13], [1.9, 3.81, 10.44], [-0.0, 5.71, 11.5], [1.9, 3.81, 13.54], [-0.0, 5.71, 14.6], [0.0, 3.81, 15.93], [1.9, 5.71, 15.93], [1.9, 3.81, 17.25], [-0.0, 5.71, 18.31], [1.9, 3.81, 20.35], [0.0, 5.71, 21.44], [0.0, 3.8, 22.73], [-1.9, 1.91, 22.72], [1.9, 3.8, 24.06], [0.02, 5.71, 25.1], [-0.84, 3.45, 53.81], [0.81, 5.15, 53.78], [-1.29, 5.56, 52.15], [-3.18, 3.66, 51.18], [-0.01, 4.3, 50.15], [-1.92, 2.39, 49.19], [-0.18, 6.58, 47.54], [-2.41, 4.53, 47.51], [0.06, 4.3, 44.23], [-2.15, 2.24, 44.2], [-0.41, 6.43, 42.56], [-2.31, 4.53, 41.6], [0.86, 5.16, 40.56], [-1.05, 3.26, 39.6], [-3.12, 3.64, 37.95], [-1.53, 5.4, 37.93], [0.93, 5.17, 34.64], [-1.28, 3.11, 34.62], [-3.35, 3.49, 32.97], [-1.45, 5.39, 32.0], [-2.08, 2.23, 30.97], [-0.17, 4.14, 30.0], [-2.18, 4.58, 28.22], [-0.58, 6.32, 28.47], [-3.38, 5.99, 53.81], [-1.73, 7.69, 53.78], [-3.83, 8.1, 52.15], [-5.72, 6.2, 51.18], [-2.55, 6.83, 50.15], [-4.46, 4.93, 49.19], [-2.72, 9.12, 47.54], [-4.95, 7.07, 47.51], [-2.48, 6.83, 44.23], [-4.69, 4.77, 44.2], [-2.95, 8.97, 42.56], [-4.85, 7.07, 41.6], [-1.68, 7.7, 40.56], [-3.58, 5.8, 39.6], [-5.65, 6.18, 37.95], [-4.07, 7.94, 37.93], [-1.61, 7.71, 34.64], [-3.81, 5.65, 34.62], [-5.89, 6.03, 32.97], [-3.98, 7.93, 32.0], [-4.62, 4.76, 30.97], [-2.73, 6.65, 30.01], [-4.81, 7.19, 28.25], [-3.07, 8.79, 28.45], [-5.92, 8.52, 53.81], [-4.27, 10.22, 53.78], [1.25, 3.02, 52.15], [-0.64, 1.12, 51.18], [-5.09, 9.37, 50.15], [-6.99, 7.47, 49.19], [2.36, 4.04, 47.54], [0.13, 1.99, 47.51], [-5.02, 9.37, 44.23], [-7.22, 7.31, 44.2], [2.13, 3.89, 42.56], [0.22, 1.99, 41.6], [-4.22, 10.24, 40.56], [-6.12, 8.34, 39.6], [-0.58, 1.1, 37.95], [1.0, 2.86, 37.93], [-4.14, 10.24, 34.64], [-6.35, 8.18, 34.62], [-0.81, 0.96, 32.97], [1.11, 2.87, 32.01], [-7.15, 7.3, 30.97], [-5.24, 9.22, 30.01], [0.18, 1.94, 28.54], [1.83, 3.61, 28.16]], "relaxed_positions_A": [[-1.9, 3.81, 6.67], [-3.81, 5.71, 7.82], [-3.81, 3.81, 9.13], [-1.91, 5.71, 9.13], [-1.91, 3.81, 10.44], [-3.81, 5.71, 11.5], [-1.9, 3.81, 13.54], [-3.81, 5.71, 14.6], [-3.81, 3.81, 15.93], [-1.9, 5.71, 15.93], [-1.9, 3.81, 17.25], [-3.81, 5.71, 18.31], [-1.9, 3.81, 20.35], [-3.81, 5.71, 21.4], [-0.0, 7.61, 22.71], [-1.91, 5.71, 22.71], [-1.9, 3.81, 24.01], [-3.81, 5.7, 25.14], [-1.9, 7.62, 6.67], [-3.81, 9.52, 7.82], [-3.81, 7.62, 9.13], [-5.71, 5.71, 9.13], [-1.91, 7.62, 10.44], [-3.81, 9.52, 11.5], [-1.9, 7.62, 13.54], [-3.81, 9.52, 14.6], [-3.81, 7.62, 15.93], [-5.71, 5.71, 15.93], [-1.9, 7.62, 17.25], [-3.81, 9.52, 18.31], [-1.9, 7.62, 20.35], [-3.81, 9.52, 21.4], [-3.81, 7.61, 22.71], [-1.9, 9.52, 22.71], [-1.91, 7.61, 24.01], [-3.82, 9.52, 25.13], [-5.71, 7.62, 6.67], [0.0, 1.91, 7.82], [-0.0, 0.0, 9.13], [1.9, 1.91, 9.13], [-5.71, 7.62, 10.44], [0.0, 1.9, 11.5], [-5.71, 7.62, 13.54], [0.0, 1.9, 14.6], [0.0, 0.0, 15.93], [-5.71, 9.52, 15.93], [-5.71, 7.62, 17.25], [0.0, 1.9, 18.31], [-5.71, 7.62, 20.35], [-0.0, 1.9, 21.41], [-3.81, 11.42, 22.7], [1.9, 1.9, 22.7], [-5.71, 7.61, 24.01], [-0.01, 1.9, 25.11], [1.91, 3.81, 6.67], [0.0, 5.71, 7.82], [-0.0, 3.81, 9.13], [-1.91, 1.91, 9.13], [1.9, 3.81, 10.44], [0.0, 5.71, 11.5], [1.9, 3.81, 13.54], [0.0, 5.71, 14.6], [0.0, 3.81, 15.93], [1.9, 5.71, 15.93], [1.9, 3.81, 17.25], [0.0, 5.71, 18.31], [1.9, 3.81, 20.35], [0.0, 5.71, 21.4], [-0.0, 3.81, 22.7], [-1.91, 1.9, 22.7], [1.9, 3.8, 24.01], [0.01, 5.7, 25.12], [-0.83, 3.45, 53.87], [0.81, 5.15, 53.85], [-1.28, 5.57, 52.21], [-3.18, 3.67, 51.25], [-0.0, 4.3, 50.21], [-1.91, 2.39, 49.25], [-0.17, 6.58, 47.61], [-2.4, 4.54, 47.58], [0.07, 4.3, 44.29], [-2.14, 2.24, 44.27], [-0.4, 6.43, 42.62], [-2.31, 4.53, 41.66], [0.87, 5.17, 40.62], [-1.04, 3.27, 39.66], [-3.11, 3.65, 38.02], [-1.53, 5.41, 37.99], [0.94, 5.17, 34.7], [-1.27, 3.11, 34.68], [-3.34, 3.5, 33.04], [-1.44, 5.4, 32.07], [-2.07, 2.23, 31.04], [-0.16, 4.14, 30.07], [-2.21, 4.6, 28.32], [-0.57, 6.3, 28.52], [-3.37, 5.99, 53.87], [-1.72, 7.69, 53.85], [-3.82, 8.1, 52.21], [-5.71, 6.2, 51.25], [-2.54, 6.84, 50.21], [-4.45, 4.93, 49.25], [-2.71, 9.12, 47.61], [-4.94, 7.07, 47.58], [-2.47, 6.84, 44.29], [-4.68, 4.78, 44.27], [-2.94, 8.97, 42.62], [-4.85, 7.07, 41.66], [-1.67, 7.71, 40.62], [-3.58, 5.8, 39.66], [-5.65, 6.18, 38.02], [-4.07, 7.95, 37.99], [-1.6, 7.71, 34.7], [-3.81, 5.65, 34.68], [-5.88, 6.04, 33.04], [-3.98, 7.94, 32.07], [-4.61, 4.77, 31.04], [-2.72, 6.66, 30.07], [-4.8, 7.17, 28.35], [-3.08, 8.79, 28.5], [-5.91, 8.53, 53.87], [-4.26, 10.23, 53.85], [1.26, 3.03, 52.21], [-0.64, 1.13, 51.25], [-5.08, 9.38, 50.21], [-6.99, 7.47, 49.25], [2.37, 4.04, 47.61], [0.14, 2.0, 47.58], [-5.01, 9.38, 44.29], [-7.22, 7.32, 44.27], [2.13, 3.9, 42.62], [0.23, 2.0, 41.66], [-4.21, 10.24, 40.62], [-6.12, 8.34, 39.66], [-0.57, 1.11, 38.02], [1.01, 2.87, 37.99], [-4.14, 10.25, 34.7], [-6.35, 8.19, 34.68], [-0.8, 0.96, 33.04], [1.11, 2.87, 32.07], [-7.15, 7.31, 31.04], [-5.24, 9.22, 30.07], [0.2, 1.96, 28.57], [1.86, 3.63, 28.27]], "largest_force_eV_per_A": 0.041}, "run_times": ["structure search with the learned potential PET-MAD and D3 (144 atoms): 199 s on 16 vCPUs (Intel Xeon).", "r²SCAN+rVV10 potentials and edges of a bulk crystal in our DFT code, 2 runs (6 to 8 atoms): 4 to 6 s each on 16 vCPUs (AMD EPYC).", "HSE06 band edges of a bulk crystal in our DFT code, 2 runs (6 to 8 atoms): 6 to 15 s each on 16 vCPUs (AMD EPYC).", "r²SCAN+rVV10 relaxation of a slab in our DFT code, 3 runs (72 to 144 atoms): 27 to 1,518 s each on 16 vCPUs (AMD EPYC, Intel Xeon).", "r²SCAN+rVV10 single point of a slab in our DFT code, 3 runs (72 to 144 atoms): 21 to 283 s each on 16 vCPUs (Intel Xeon)."]}